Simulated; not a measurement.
{"title": "Ordered monolayers of R–COOH (R = octyl) on bare anatase TiO₂(101)", "method": "Plane-wave PAW DFT in VASP 6.6.1, at 0 K with no vibrations. rev-vdW-DF2 relaxed the structures, and r²SCAN+rVV10, optB88-vdW and BEEF-vdW are single points on those. The three vdW-DFs use VASP's recommended PAW datasets at 500 eV, and r²SCAN+rVV10 harder ones at 600 eV. The single points have real-space projectors, a dipole correction and on a metal a finer mesh of k-points than the relaxations. Smearing is Gaussian, of 0.15 eV on a metal and otherwise 0.03, and energies are extrapolated to none. At each density, rigid molecules with extended chains were packed from random starts, the learned potential PET-MAD-S with D3 relaxed and varied the best of those, and DFT relaxed the lowest few. The free molecule is the lowest of up to four conformers, with its chain extended. A second search on the potential began from the lowest arrangements of the heads and their protons that it had found with ethyl tails.", "known_errors": "This kind of calculation missed our marks against measured monolayers, each of which was compared at its measured density, or else at the one with the lowest energy per molecule. For 33 layers the change of work function was off by 0.5 to 0.6 eV (69 to 87%, by the functional), mostly too negative, which is about as poor as guessing one value. Only 8 of those were measured from a clean face, and there rev-vdW-DF2 was off by 0.4 eV (56%). The tilts of 22 were off by 23° (109%), mostly too large. The thicknesses of 13 were off by 18%, and the densities of 18 by 19%, both mostly too small. The energies are unchecked. A second, harder search of 55 random layers found a packing over 0.1 eV lower for 3 of them, by up to 0.3 eV (16%). It moved their changes of work function, which depend strongly on the packing, by about 0.14 eV (12%) on average, and by up to 1.6 eV. Finer k-points moved 16 layers' energies by at most 0.02 eV (0.3% on average). The layer is a perfect crystal with at most three molecules in its cell, on a flat face. So small a cell can space the heads unevenly, which overstates a layer's crowding. A real layer has disordered chains, domains and pinholes, and may rebuild the face, as thiolates do on Cu, Ag and Au by binding adatoms. The search started from the stated form of the head, with acidic protons free to move, so another form may be lower. No barrier to forming the layer, or to its falling apart, was calculated. The energies leave out the entropy that a gas loses on binding, and any solvent, so they don't by themselves say which density forms. ", "face": {"name": "bare anatase TiO₂(101)", "made": "The slab was cut from the bulk crystal, with 4 corrugated layers, of which the lowest is held. Its back is bare and relaxed. It keeps the lattice constants of r²SCAN+rVV10, and was relaxed again in each layer's own cell."}, "molecule": {"formula": "C₉H₁₈O₂", "smiles": "OC(=O)CCCCCCCC", "R": "octyl"}, "equation": "R–COOH → RCOO* + H*", "notation": "* marks what is on the face, and a negative energy is downhill from the clean face and the gas. The H* is on one of the face's anions. A tilt is from the face's normal, and the thickness runs from the clean face's highest atom to each molecule's highest, both other than H, and is averaged over the cell's molecules. The change of work function is that of the vacuum level over the face, against that under the slab. It leaves out band bending.", "layers": [{"molecules_per_nm²": 5.17, "area_per_molecule_Å²": 19.3, "molecules_in_the_cell": 2, "k_points": "3×3", "energy_of_the_equation_per_molecule_eV": {"rev-vdW-DF2": -1.81, "r²SCAN+rVV10": -1.96, "optB88-vdW": -2.22}, "energy_per_area_in_rev-vdW-DF2_eV_per_nm²": -9.4, "change_of_work_function_eV": {"rev-vdW-DF2": -0.84, "r²SCAN+rVV10": -0.77, "optB88-vdW": -0.83}, "tilt_of_each_tail_degrees": [28, 29], "thickness_Å": 11.2, "gauche_bonds_within_the_cell's_tails": 0, "each_molecule's_bonds_to_the_face_Å": ["O–Ti 1.92", "O–Ti 1.92"], "packings_relaxed_with_the_potential": 471, "DFT's_other_packings_above_it_eV_per_molecule": [0.01, 0.03, 0.16]}, {"molecules_per_nm²": 3.45, "area_per_molecule_Å²": 29.0, "molecules_in_the_cell": 2, "k_points": "2×2", "energy_of_the_equation_per_molecule_eV": {"rev-vdW-DF2": -1.85, "r²SCAN+rVV10": -2.01, "optB88-vdW": -2.24, "BEEF-vdW": -1.45}, "energy_per_area_in_rev-vdW-DF2_eV_per_nm²": -6.4, "change_of_work_function_eV": {"rev-vdW-DF2": -1.24, "r²SCAN+rVV10": -1.22, "optB88-vdW": -1.23, "BEEF-vdW": -1.15}, "tilt_of_each_tail_degrees": [50, 52], "thickness_Å": 8.3, "gauche_bonds_within_the_cell's_tails": 0, "each_molecule's_bonds_to_the_face_Å": ["O–Ti 2.02", "O–Ti 2.02, O–Ti 2.08"], "packings_relaxed_with_the_potential": 470, "DFT's_other_packings_above_it_eV_per_molecule": [0.02, 0.03, 0.13]}, {"molecules_per_nm²": 2.58, "area_per_molecule_Å²": 38.7, "molecules_in_the_cell": 1, "k_points": "3×3", "energy_of_the_equation_per_molecule_eV": {"rev-vdW-DF2": -1.83, "r²SCAN+rVV10": -2.03, "optB88-vdW": -2.23, "BEEF-vdW": -1.4}, "energy_per_area_in_rev-vdW-DF2_eV_per_nm²": -4.7, "change_of_work_function_eV": {"rev-vdW-DF2": -1.35, "r²SCAN+rVV10": -1.35, "optB88-vdW": -1.34, "BEEF-vdW": -1.28}, "tilt_of_each_tail_degrees": [64], "thickness_Å": 6.3, "gauche_bonds_within_the_cell's_tails": 0, "each_molecule's_bonds_to_the_face_Å": ["O–Ti 2.06, O–Ti 2.08"], "packings_relaxed_with_the_potential": 238, "DFT's_other_packings_above_it_eV_per_molecule": [0.06, 0.07, 0.11]}], "between_the_densities": {"molecules_per_nm²_with_the_lowest_energy_per_molecule": {"rev-vdW-DF2": 3.45, "r²SCAN+rVV10": 2.58, "optB88-vdW": 3.45, "BEEF-vdW": 3.45}, "one_density_is_within_0.05_eV_of_the_lowest_in_every_method": true, "energy_of_each_added_molecule_eV": {"from 2.58 to 3.45 per nm²": {"rev-vdW-DF2": -1.9, "r²SCAN+rVV10": -1.9, "optB88-vdW": -2.3, "BEEF-vdW": -1.6}, "from 3.45 to 5.17 per nm²": {"rev-vdW-DF2": -1.7, "r²SCAN+rVV10": -1.8, "optB88-vdW": -2.2}}, "note": "An added molecule's energy is a small difference between two layers, which magnifies their errors several times."}, "structure_of_one_layer": {"molecules_per_nm²": 5.17, "cell_Å": [[1.888, 5.124, 0.0], [-7.55, 0.0, 0.0], [0.0, 0.0, 42.0]], "atoms_Å": ["O -3.78 1.53 1.00 held", "Ti -3.78 3.12 1.88 held", "O -5.66 3.63 1.66 held", "O -3.78 5.08 2.40 held", "Ti -3.78 0.34 2.41 held", "O -3.78 2.17 3.38 held", "O -5.66 5.04 4.48", "Ti -0.00 1.65 5.32", "O -5.66 2.07 5.40", "O -0.00 3.57 5.99", "Ti -5.66 3.93 6.09", "O -0.01 0.64 6.89", "O -5.66 3.56 8.05", "Ti -0.00 0.25 8.80", "O -5.67 0.66 8.93", "O -0.00 2.12 9.57", "Ti -5.66 2.50 9.70", "O -5.69 4.35 10.41", "O -5.65 2.19 11.65", "Ti -5.68 4.05 12.31", "O -0.03 4.45 12.40", "O -0.02 0.74 13.18", "Ti -5.71 1.13 13.31", "O -5.74 2.98 13.98", "O -0.00 1.53 1.00 held", "Ti -0.00 3.12 1.88 held", "O -1.89 3.63 1.66 held", "O -0.00 5.08 2.40 held", "Ti -0.00 0.34 2.41 held", "O -0.00 2.17 3.38 held", "O -1.89 5.04 4.48", "Ti -3.78 1.65 5.32", "O -1.89 2.07 5.40", "O -3.78 3.57 5.99", "Ti -1.89 3.93 6.09", "O -3.78 0.64 6.89", "O -1.88 3.56 8.05", "Ti -3.78 0.25 8.81", "O -1.89 0.66 8.93", "O -3.78 2.12 9.57", "Ti -1.89 2.49 9.70", "O -1.91 4.35 10.41", "O -1.87 2.19 11.65", "Ti -1.91 4.05 12.31", "O -3.80 4.45 12.40", "O -3.79 0.74 13.18", "Ti -1.93 1.13 13.31", "O -1.97 2.97 13.98", "O -4.36 -0.98 16.26", "C -4.87 0.15 16.12", "O -5.64 0.44 15.10", "C -4.62 1.29 17.07", "C -4.10 0.91 18.46", "C -3.81 2.16 19.29", "C -3.36 1.88 20.72", "C -3.06 3.15 21.51", "C -2.64 2.90 22.95", "C -2.30 4.19 23.72", "C -1.89 3.93 25.16", "H -3.89 1.95 16.56", "H -5.53 1.90 17.14", "H -4.85 0.28 18.98", "H -3.19 0.28 18.36", "H -4.71 2.80 19.31", "H -3.04 2.77 18.77", "H -2.47 1.23 20.71", "H -4.14 1.30 21.24", "H -2.26 3.72 20.99", "H -3.94 3.81 21.49", "H -3.44 2.36 23.49", "H -1.76 2.23 22.97", "H -1.48 4.71 23.18", "H -3.16 4.87 23.69", "H -1.04 3.23 25.22", "H -2.71 3.49 25.74", "H -1.58 4.86 25.67", "O -9.42 0.44 15.10", "C -8.64 0.16 16.12", "O -8.13 -0.97 16.27", "C -8.39 1.31 17.06", "C -7.87 0.96 18.45", "C -7.58 2.23 19.25", "C -7.13 1.98 20.69", "C -6.83 3.28 21.44", "C -6.41 3.09 22.89", "C -6.07 4.41 23.60", "C -5.66 4.23 25.06", "H -7.67 1.96 16.53", "H -9.31 1.92 17.12", "H -8.62 0.34 18.98", "H -6.97 0.33 18.37", "H -8.49 2.87 19.26", "H -6.82 2.82 18.72", "H -6.24 1.33 20.70", "H -7.92 1.42 21.23", "H -6.03 3.83 20.90", "H -7.72 3.94 21.40", "H -7.21 2.57 23.45", "H -5.53 2.42 22.94", "H -5.26 4.91 23.04", "H -6.94 5.08 23.54", "H -4.82 3.52 25.15", "H -6.49 3.84 25.66", "H -5.34 5.19 25.51", "H -5.97 3.38 14.90", "H -2.20 3.37 14.90"]}, "run_times": ["rev-vdW-DF2 relaxation of a molecule in VASP, with the learned potential PET-MAD-S choosing the steps, 2 runs (29 atoms): 282 to 550 s each on 32 vCPUs (AMD EPYC, Intel Xeon).", "single points of a molecule in VASP, in rev-vdW-DF2, optB88-vdW, BEEF-vdW (29 atoms): 417 s on 32 vCPUs (AMD EPYC).", "single points of a molecule in VASP, in r²SCAN+rVV10 (29 atoms): 352 s on 32 vCPUs (AMD EPYC).", "search over packings with the learned potential PET-MAD-S and D3, 12 runs (70 to 130 atoms): 666 to 1,858 s each on 32 vCPUs (AMD EPYC, Intel Xeon).", "rev-vdW-DF2 relaxation in VASP, with the learned potential PET-MAD-S choosing the steps, 15 runs (72 to 130 atoms): 449 to 1,487 s each on 32 vCPUs (AMD EPYC, Intel Xeon).", "rev-vdW-DF2 relaxation in VASP, with the learned potential PET-MAD-S choosing the steps, 3 runs (48 atoms): 874 to 1,407 s each on 16 vCPUs (AMD EPYC).", "single points in VASP, in rev-vdW-DF2, optB88-vdW, BEEF-vdW, 4 runs (72 to 130 atoms): 591 to 1,869 s each on 32 vCPUs (AMD EPYC).", "single points in VASP, in r²SCAN+rVV10, 5 runs (48 to 130 atoms): 958 to 1,475 s each on 32 vCPUs (AMD EPYC).", "single points in VASP, in rev-vdW-DF2, with spin, 3 runs (77 to 130 atoms): 536 to 860 s each on 32 vCPUs (AMD EPYC).", "single points in VASP, in rev-vdW-DF2, optB88-vdW, BEEF-vdW (48 atoms): 665 s on 16 vCPUs (Intel Xeon).", "search over packings with the learned potential PET-MAD-S and D3, 6 runs (59 to 77 atoms): 293 to 453 s each on 16 vCPUs (AMD EPYC, Intel Xeon)."]}